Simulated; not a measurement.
{"property": "energy of a planar fault", "crystal": "BAs", "structure": "zinc-blende", "fault": "slip by 1/2[1 -1 0] on (1 1 1), in the shuffle set", "condition": "+3% of normal strain", "method": "r²SCAN, with plane waves and PAW, in a periodic cell.", "no_result": "Under this strain's 9.6 GPa of tension the crystal cleaved part of the way along the slip.", "run_times": ["r²SCAN relaxation of the perfect crystal, in the DFT code (2 atoms): 7 s on 8 vCPUs (AMD EPYC).", "a search of paths of slip on the learned potential PET-MAD (10 atoms): 35 s on 16 vCPUs (AMD EPYC).", "r²SCAN single points of the perfect crystal, in the DFT code (16 atoms): 58 s on 8 vCPUs (AMD EPYC 9755).", "r²SCAN relaxations and single points along a slip, in the DFT code (16 atoms): 1,013 s on 16 vCPUs (AMD EPYC 9755)."]}